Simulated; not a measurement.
{"formula": "Zr5NbMn6", "space_group": "Immm", "property": "orbital make-up of the electronic states", "method": {"name": "r²SCAN, with Löwdin's projections of the states", "program": "our DFT code", "known_error": "In our tests on 61 crystals, our DFT code and VASP agreed within 0.05 eV on a centre and 1 point on a share nine times in ten, but another choice of orbitals often changes a share by 10 to 60% of itself, and typically moves a centre by 0.1 eV, or by 0.3 for an early metal's d and 0.7 for a metal's p."}, "notes": ["Our DFT code projects the states on free atoms' orbitals, made orthogonal by Löwdin's method, and our own script averages over energy, so counts and shares are approximate.", "A shell's centre is the mean energy of the middle 80% of its filled states, over all its element's atoms, and its marks are the means around their 10% and 90% points. Its count includes its share of the bonds, so a formally empty shell has one too.", "Energies are from the Fermi level, and states are counted down to −12 eV, or −17 for Zr 4d and Nb 4d. A shell may have gaps between its marks, so its centre is a mean and needn't be a level. Weight in a distant band can pull a mark far out, and the centre too.", "Densities of states are of both spins, and are converged to about 5%, except beside narrow peaks and in dips. Those at the Fermi level are averaged over about 0.1 eV, so beside a steep edge they take in its tail.", "The rest of the states lies in shells that aren't named, such as most elements' outer s, or in no orbital, as between the atoms. Most metals' empty p shells aren't projected on, so their neighbours' counts and shares take in part of that weight.", "The remaining notes are on the crystal's structure and ground state.", "r²SCAN can give a metal moments that are too large, or that the real one lacks, and can choose the wrong order.", "r²SCAN's large moments on Mn made several metals' volumes over 5% too large in our tests."], "structure": {"cell": {"a": 4.634, "b": 6.955, "c": 13.78}, "sites": [["Zr", "2a", 0, 0, 0], ["Zr", "4i", 0, 0, 0.3109], ["Zr", "4j", 0.5, 0, 0.1565], ["Nb", "2d", 0.5, 0, 0.5], ["Mn", "4h", 0, 0.2113, 0.5], ["Mn", "8l", 0, 0.2836, 0.1524]], "relaxed_in": "r²SCAN", "starting_structure": "a guess, made by putting other elements into a known structure and scaling its cell"}, "values": {"filled_shells": {"Zr 4d": {"electrons_per_atom": 3.2, "centre_eV": -1.82, "lower_mark_eV": -3.7, "upper_mark_eV": -0.3}, "Nb 4d": {"electrons_per_atom": 4.6, "centre_eV": -2.17, "lower_mark_eV": -3.9, "upper_mark_eV": -0.6}, "Mn 3d": {"electrons_per_atom": 5.6, "centre_eV": -2.77, "lower_mark_eV": -3.8, "upper_mark_eV": -1.0}}, "states_at_the_fermi_level_per_eV_per_atom": 0.84, "mean_states_per_eV_per_atom_in_ranges_from_the_fermi_level": {"−1.5 to 0 eV": 0.93, "−0.3 to 0 eV": 0.91, "0 to 0.3 eV": 0.82, "0 to 1.5 eV": 1.01}, "shares_at_the_fermi_level_percent": {"Zr 4d": 41, "Mn 3d": 34, "Nb 4d": 5, "the rest": 20}, "states_at_the_fermi_level_per_eV_per_atom_of_its_element": {"Zr 4d": 0.82, "Nb 4d": 0.51, "Mn 3d": 0.57}}, "ground_state": {"method": "r²SCAN", "program": "our DFT code", "energy_above_hull_meV_per_atom": 108, "magnetic_order": "ferrimagnetic"}, "notes_on_the_results": {"notes": ["Within 1.5 eV of the Fermi level the density of states, per eV and atom and averaged over about 0.1 eV, is highest (1.28) at +0.95 eV. Within 1.5 eV of the Fermi level it is lowest (0.80) at −1.20 eV."]}, "run_times": {"this_property": ["Our DFT code, r²SCAN single point with density of states (12 atoms, 8×8×8 k-mesh, 15×15×15 k-mesh for the density of states, spin-polarised): 2.2 min on 16 vCPUs (AMD EPYC)."]}}